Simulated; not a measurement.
{"material": "amorphous As₂₅Si₁₅Se₃₇.₈Te₂₂.₂", "family": "chalcogenide glasses", "design": {"Ge": 0, "As": 25, "Sb": 0, "Si": 15, "Ga": 0, "chalcogens": {"Se": 63, "Te": 37}}, "nominal_atomic_percent": {"As": 25, "Si": 15, "Se": 37.8, "Te": 22.2}, "method": "One small cell of this glass, which a learned potential quenched from the melt. r²SCAN-D3 in the DFT code relaxed the atoms without spin, in a cell whose volume the potential had set, and HSE06 was run on the result. A gap lies between a cell's highest filled and lowest empty levels at Γ. The gap without tail states leaves about four orbitals per hundred atoms out of each band. The formation energy is from the elements' crystals, with no correction. The quench is many orders of magnitude faster than any real melt's, and the glass has no hydrogen or pores, so a deposited film may be denser or lighter. This composition may crystallise or unmix when it is really melted. In tests r²SCAN-D3 lowered the potential's resting cells by 20 to 75 meV/atom, so the potential's structures are approximate.", "check_against_measurements": "None of these values has been checked against measurements.", "atoms_in_the_cell": {"As": 20, "Se": 30, "Si": 12, "Te": 18}, "shows_crystalline_order": false, "formation_energy_ev_per_atom": -0.093, "r2scan_gap_ev": 0.784, "r2scan_gap_without_tail_states_ev": 1.427, "hse06_gap_ev": 1.125, "hse06_gap_without_tail_states_ev": 1.84, "relaxation": {"converged": true, "steps": 14, "energy_change_ev": -1.765, "largest_force_left_ev_per_angstrom": 0.059}, "structure_from_the_learned_potential": {"cubic_cell_side_angstrom": 13.799, "positions_angstrom": {"As": [[1.734, 0.06, 6.087], [7.921, 8.26, 4.783], [11.539, 11.333, 10.163], [11.479, 8.085, 11.297], [9.824, 12.878, 4.983], [10.033, 10.071, 11.714], [1.401, 2.353, 1.714], [13.28, 9.823, 11.192], [2.113, 3.002, 4.03], [3.376, 9.173, 9.976], [9.735, 4.406, 4.858], [3.207, 11.407, 12.917], [10.765, 4.645, 10.362], [0.048, 6.008, 1.615], [8.847, 5.188, 11.893], [10.354, 1.228, 6.144], [6.026, 12.696, 11.448], [10.088, 5.799, 8.274], [3.932, 4.53, 3.232], [2.804, 0.307, 1.711]], "Se": [[10.058, 2.496, 9.522], [6.563, 5.413, 6.81], [3.048, 5.064, 6.763], [6.96, 4.986, 10.432], [11.161, 10.921, 13.697], [9.751, 7.664, 0.823], [7.127, 8.371, 8.578], [6.634, 10.439, 12.197], [8.089, 10.853, 1.94], [12.734, 0.324, 8.186], [11.505, 13.408, 11.588], [9.354, 11.668, 7.031], [0.414, 7.224, 5.923], [2.799, 6.78, 3.201], [10.96, 2.463, 4.154], [11.241, 6.226, 4.158], [13.273, 3.79, 6.944], [11.312, 9.696, 3.365], [11.923, 4.698, 0.774], [1.291, 10.698, 3.325], [2.425, 1.537, 7.883], [5.594, 2.206, 3.01], [6.587, 13.608, 13.666], [2.756, 9.115, 12.294], [13.736, 2.637, 10.57], [12.812, 13.348, 2.952], [7.985, 13.249, 10.143], [0.704, 6.156, 9.597], [13.566, 8.218, 0.593], [3.976, 13.405, 5.281]], "Si": [[0.894, 5.538, 7.413], [1.0, 12.596, 2.095], [10.462, 5.883, 2.057], [2.629, 6.894, 5.462], [11.537, 9.059, 1.164], [7.747, 6.166, 8.647], [6.365, 7.679, 6.521], [11.936, 1.288, 10.093], [0.296, 2.167, 8.359], [3.699, 1.225, 3.707], [12.931, 11.232, 3.871], [6.435, 11.405, 0.47]], "Te": [[0.735, 12.17, 13.419], [3.405, 3.764, 0.674], [3.579, 11.71, 9.345], [10.989, 8.2, 8.733], [8.305, 4.538, 2.539], [6.666, 6.827, 3.007], [12.508, 11.16, 6.342], [0.814, 8.795, 9.075], [6.696, 10.475, 4.087], [8.399, 2.772, 12.916], [4.213, 10.789, 1.502], [4.104, 8.828, 6.163], [7.058, 12.246, 7.996], [7.477, 0.191, 4.287], [1.657, 5.588, 13.38], [7.842, 2.027, 6.272], [10.894, 1.936, 13.453], [1.41, 11.531, 7.371]]}}, "structure_relaxed_by_dft": {"cubic_cell_side_angstrom": 13.799, "positions_angstrom": {"As": [[1.729, 0.446, 6.498], [7.847, 8.145, 4.651], [11.663, 11.128, 9.991], [12.011, 7.936, 11.092], [9.724, 12.809, 5.006], [10.289, 9.7, 11.525], [1.363, 2.184, 1.447], [13.583, 9.849, 10.956], [1.646, 2.91, 3.834], [3.547, 9.445, 9.672], [9.548, 4.148, 5.219], [3.308, 11.406, 12.784], [10.75, 4.65, 10.496], [13.733, 6.198, 1.693], [8.822, 5.29, 11.954], [9.946, 0.949, 6.531], [6.111, 12.669, 11.428], [10.096, 5.694, 8.389], [3.615, 4.423, 3.303], [2.876, 0.217, 1.654]], "Se": [[10.035, 2.574, 9.569], [6.613, 5.434, 6.882], [3.183, 5.002, 6.352], [6.921, 5.043, 10.48], [10.856, 10.765, 13.7], [9.587, 7.594, 1.194], [7.298, 8.439, 8.548], [6.892, 10.497, 12.251], [7.976, 11.071, 2.193], [12.756, 0.614, 8.389], [11.363, 13.143, 11.457], [9.045, 11.291, 6.785], [0.525, 7.199, 5.809], [2.905, 6.985, 3.005], [11.116, 2.382, 4.939], [11.15, 6.013, 4.412], [13.421, 3.95, 7.343], [11.407, 9.645, 3.45], [11.931, 4.744, 0.896], [1.348, 10.768, 3.267], [2.508, 1.709, 8.394], [5.3, 2.355, 3.017], [6.623, 13.652, 13.674], [3.106, 9.143, 12.011], [13.666, 2.656, 11.032], [12.743, 13.223, 2.555], [7.691, 13.499, 9.759], [1.481, 6.511, 9.433], [13.392, 8.304, 0.495], [3.899, 0.06, 5.555]], "Si": [[1.158, 5.615, 7.348], [1.031, 12.554, 1.87], [10.446, 5.767, 2.292], [2.725, 6.975, 5.216], [11.363, 9.029, 1.249], [7.777, 6.188, 8.733], [6.451, 7.683, 6.559], [11.808, 1.354, 10.48], [0.343, 2.324, 8.832], [3.42, 1.288, 3.69], [12.984, 11.28, 3.788], [6.472, 11.463, 0.486]], "Te": [[0.792, 12.06, 13.23], [3.26, 3.875, 0.634], [3.643, 12.015, 9.408], [11.152, 8.093, 8.591], [8.382, 4.237, 2.737], [6.579, 6.376, 3.157], [12.627, 11.537, 6.23], [0.971, 9.049, 8.714], [6.302, 10.13, 3.987], [8.442, 2.872, 12.982], [4.241, 10.583, 1.326], [4.171, 8.821, 6.263], [6.832, 12.055, 7.8], [7.557, 0.031, 3.85], [1.471, 5.716, 13.409], [7.543, 1.929, 5.925], [10.898, 1.785, 13.23], [1.542, 11.658, 7.228]]}}, "run_times": ["a learned potential's quench at 0.5 K/ps in LAMMPS, 4 melts to a run, 4 runs (400 to 401 atoms): 4,640 to 5,053 s each on 4 vCPUs (Intel Xeon).", "a learned potential's quench of 6 small cells in LAMMPS (80 atoms): 187 s on 4 vCPUs (Intel Xeon).", "r²SCAN-D3 relaxation, 6 runs (79 to 81 atoms): 96 to 230 s each on 16 vCPUs (AMD EPYC).", "r²SCAN-D3 single point, 6 runs (79 to 81 atoms): 10 to 23 s each on 16 vCPUs (AMD EPYC, Intel Xeon).", "HSE06 single point, 6 runs (79 to 81 atoms): 26 to 70 s each on 16 vCPUs (AMD EPYC, Intel Xeon)."]}